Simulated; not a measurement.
{"formula": "Y8S11", "space_group": "Cmcm", "property": "plasma frequency and Fermi velocity", "method": {"name": "r²SCAN", "program": "The DFT code and BoltzTraP2 26.3.1", "known_error": "In our tests on 28 metals, its plasma frequencies missed the measured ones by 13% in the median and were mostly too high, most of all in the magnets Fe and FeSn, at 1.7 and 2.6 times the measured."}, "notes": ["BoltzTraP2 interpolated the bands from 350 irreducible k-points. The sums over the Fermi surface are at 300 K, without spin–orbit coupling. The plasma frequency is Drude's, unscreened. All electrons are taken to have one mean free path λ, which isn't calculated. Correlations that make electrons heavier are left out."], "structure": {"cell": {"a": 3.809, "b": 12.891, "c": 35.456}, "sites": [["Y", "4a", 0, 0, 0], ["Y", "4c", 0, 0.4897, 0.25], ["Y", "8f", 0, 0.0194, 0.6328], ["Y", "8f", 0, 0.2394, 0.1829], ["Y", "8f", 0, 0.2577, 0.558], ["S", "4c", 0, 0.1417, 0.25], ["S", "8f", 0, 0.0903, 0.0685], ["S", "8f", 0, 0.1155, 0.7033], ["S", "8f", 0, 0.3349, 0.1117], ["S", "8f", 0, 0.3534, 0.0162], ["S", "8f", 0, 0.3976, 0.663]], "relaxed_in": "r²SCAN", "starting_structure": "a guess, made by putting other elements into another crystal's structure, and relaxing or resizing it with learned potentials"}, "values": {"plasma_frequency_eV": 2.14, "rms_fermi_velocity_1e5_m_per_s": 5.52, "resistivity_times_mean_free_path_1e-16_ohm_m2": 65.0, "lowest_plasma_frequency_eV": 0.73, "highest_plasma_frequency_eV": 3.38, "resistivity_times_mean_free_path_along_best_axis_1e-16_ohm_m2": 26.4, "resistivity_times_mean_free_path_along_worst_axis_1e-16_ohm_m2": 413}, "ground_state": {"method": "r²SCAN", "program": "dft", "energy_above_hull_meV_per_atom": 4, "magnetic_order": "none"}, "notes_on_the_results": {"notes": ["The plasma frequency is 3.38 eV along a, 1.33 along b and 0.73 along c, with a root mean square of 2.14. On their own k-mesh, these sums have 0.13 states per eV and atom at the Fermi level.", "The resistivity times λ is 26.4 × 10⁻¹⁶ Ω m² along a, 170 along b and 413 along c, with a harmonic mean of 65.0.", "The remaining notes are on the crystal's structure and ground state.", "The ground state's Fermi level lies about 1.3 eV above a gap of about 1.3 eV, with 4 electrons between them for every 38 atoms."]}, "run_times": {"this_property": ["r²SCAN single point with band energies, 7 runs (38 atoms, 60 k-points): from 29 s (bands at 33 k-points) to 4.5 min (bands at 320 k-points) on 16 vCPUs, summing to 13 min.", "BoltzTraP2, band interpolation and Boltzmann transport, 4 runs (38 atoms, 10 bands): from 2 s (33 irreducible k-points) to 5 s (350 irreducible k-points) on 4 vCPUs (Intel Xeon), summing to 12 s.", "Together these used 3.6 vCPU-hours."]}}